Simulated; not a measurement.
{"series": "Pairs of F on a site of O with a defect on a site of O in orthorhombic Si2N2O, at the charge 0", "what_changes": "the partner", "about": "These values are gathered from the members' own records, and the series may have further members that aren't given here. A pair of members is compared in the methods that have both. The methods disagree on it if two put it in opposite orders, each by more than any stated margin, and it's otherwise too close to tell if one is within that margin. Signs are counted likewise. A percentage is null where the mean size is within the margin. Agreement between methods doesn't show that they're right.", "quantities": [{"quantity": "the relaxation volume, in Å³", "methods_and_checks": ["Plane-wave PAW DFT, from supercells' stresses, with each method on its own lattice. Against measurements, and as a share of their mean size, HSE06 missed the volumes of 12 dopants in Si, Ge, GaAs and diamond by 20% on average, the pressure shifts of 16 levels in Si, Ge, GaAs and InP by 19%, and the traceless dipoles of 6 defects in Si and diamond by 26%, with every clear sign right. Most of those levels' shifts are largely the band's own. No other host was checked, and so no oxide or nitride."], "members": [{"member": "F on a site of O", "HSE06": -4.6, "DD-r²SCAN": -4.8, "r²SCAN": -4.3}, {"member": "N on a site of O", "HSE06": 3.4, "DD-r²SCAN": 3.3, "r²SCAN": 3.6}], "agreement": {"margin": 0.7, "all methods": {"on_each_member's_sign": {"agree": 2, "disagree": 0}, "on_each_pair's_order": {"agree": 1, "disagree": 0}}, "DD-r²SCAN against HSE06": {"on_each_member's_sign": {"agree": 2, "disagree": 0}, "on_each_pair's_order": {"agree": 1, "disagree": 0}, "mean_difference": -0.15, "mean_absolute_difference_as_percent_of_the_mean_size": 3.8, "mean_absolute_difference_in_changes_between_members_as_percent_of_their_mean_size": 1.3}, "r²SCAN against HSE06": {"on_each_member's_sign": {"agree": 2, "disagree": 0}, "on_each_pair's_order": {"agree": 1, "disagree": 0}, "mean_difference": 0.25, "mean_absolute_difference_as_percent_of_the_mean_size": 6.2, "mean_absolute_difference_in_changes_between_members_as_percent_of_their_mean_size": 1.2}}}]}